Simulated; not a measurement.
{"series": "Core-level shifts of N in Hf₀.₅Zr₀.₅O₂ in hafnia's polar orthorhombic form, with Hf and Zr in alternate (001) planes", "what_changes": "its site, its partner and the charge", "about": "These values are gathered from the members' own records, and the series may have further members that aren't given here. A pair of members is compared in the methods that have both. The methods disagree on it if two put it in opposite orders, each by more than any stated margin, and it's otherwise too close to tell if one is within that margin. Signs are counted likewise. A percentage is null where the mean size is within the margin. Agreement between methods doesn't show that they're right.", "quantities": [{"quantity": "its N 1s shift, against the line of N_O(-1) in the same crystal, in eV", "methods_and_checks": ["Each is a ΔSCF shift in VASP, with a whole core hole, on r²SCAN's structure in a cell of 144 sites, and is positive for a higher binding energy. A small v is a vacancy. This method missed its lab check: r²SCAN's shifts of hosts' atoms were a mean 56% off those measured for the same bonds at surfaces, at interfaces and in films, mostly too large at charged defects and too small at neutral ones, and its shifts of guests were 89% off. That of Si–H in silicon had the wrong sign, and no metal's line was checked."], "members": [{"member": "C_O–N_O(+1)", "note": "The N has 1 C at 1.32 Å, 2 Zr at 2.17 to 2.22 Å and 2 Hf at 2.39 to 2.71 Å. The site of O that holds C is of kind 1 of 4, which has 2 Hf at 2.12 to 2.24 Å and 2 Zr at 2.15 to 2.26 Å in the perfect crystal. The site of O that holds N is of kind 2 of 4, which has 2 Hf at 2.13 to 2.25 Å and 2 Zr at 2.13 to 2.26 Å in the perfect crystal.", "r²SCAN": 2.84, "HSE06": 2.89, "PBEsol": 2.71}, {"member": "C_O–N_O(+3)", "note": "The N has 1 C at 1.31 Å, 2 Hf at 2.22 to 2.45 Å and 2 Zr at 2.27 to 2.64 Å. The empty site of O is of kind 3 of 4, which has 2 Hf at 2.04 to 2.13 Å and 1 Zr at 2.17 Å in the perfect crystal. The site of O that holds N is of kind 2 of 4, which has 2 Hf at 2.13 to 2.25 Å and 2 Zr at 2.13 to 2.26 Å in the perfect crystal.", "r²SCAN": 3.3, "HSE06": 3.36, "PBEsol": 3.11}, {"member": "C_O–N_O(-1)", "note": "The N has 1 C at 1.52 Å, 2 Hf at 2.07 to 2.88 Å and 2 Zr at 2.18 Å. The site of O that holds N is of kind 1 of 4, which has 2 Hf at 2.12 to 2.24 Å and 2 Zr at 2.15 to 2.26 Å in the perfect crystal. The site of O that holds C is of kind 4 of 4, which has 2 Zr at 2.04 to 2.16 Å and 1 Hf at 2.13 Å in the perfect crystal.", "r²SCAN": 1.31, "HSE06": 1.3, "PBEsol": 1.26}, {"member": "F_O–N_O(+2)", "note": "The N has 1 O at 1.55 Å, 2 Zr at 2.16 to 2.17 Å and 1 Hf at 2.30 Å. The site of O that holds F is of kind 3 of 4, which has 2 Hf at 2.04 to 2.13 Å and 1 Zr at 2.17 Å in the perfect crystal. The site of O that holds N is of kind 4 of 4, which has 2 Zr at 2.04 to 2.16 Å and 1 Hf at 2.13 Å in the perfect crystal.", "r²SCAN": 2.98, "HSE06": 3.05, "PBEsol": 2.81}, {"member": "F_O–N_O(-2)", "note": "The N has 2 Zr at 2.12 to 2.13 Å, 2 Hf at 2.12 to 2.16 Å and 3 O at 2.59 to 2.69 Å. The site of O that holds F is of kind 4 of 4, which has 2 Zr at 2.04 to 2.16 Å and 1 Hf at 2.13 Å in the perfect crystal. The site of O that holds N is of kind 1 of 4, which has 2 Hf at 2.12 to 2.24 Å and 2 Zr at 2.15 to 2.26 Å in the perfect crystal.", "r²SCAN": -0.02, "HSE06": -0.05, "PBEsol": -0.02}, {"member": "F_O–N_O(0)", "note": "The N has 2 Zr at 2.10 to 2.20 Å, 2 Hf at 2.12 to 2.17 Å, 1 F at 2.53 Å and 4 O at 2.60 to 2.72 Å. The site of O that holds F is of kind 4 of 4, which has 2 Zr at 2.04 to 2.16 Å and 1 Hf at 2.13 Å in the perfect crystal. The site of O that holds N is of kind 1 of 4, which has 2 Hf at 2.12 to 2.24 Å and 2 Zr at 2.15 to 2.26 Å in the perfect crystal.", "r²SCAN": 0.25, "HSE06": 0.26, "PBEsol": 0.24}, {"member": "Ga_Hf–N_O(+2)", "note": "The N has 2 O at 1.44 to 1.47 Å, 1 Ga at 1.96 Å and 2 Zr at 2.44 to 2.84 Å. The empty site of O is of kind 1 of 4, which has 2 Hf at 2.12 to 2.24 Å and 2 Zr at 2.15 to 2.26 Å in the perfect crystal.", "r²SCAN": 6.37, "HSE06": 6.47, "PBEsol": 6.1}, {"member": "Ga_Hf–N_O(-2)", "note": "The N has 1 Ga at 1.95 Å, 2 Zr at 2.14 to 2.22 Å and 1 Hf at 2.19 Å. The site of O that holds N is of kind 1 of 4, which has 2 Hf at 2.12 to 2.24 Å and 2 Zr at 2.15 to 2.26 Å in the perfect crystal.", "r²SCAN": 0.04, "HSE06": 0.03, "PBEsol": 0.06}, {"member": "La_Hf–N_O(+2)", "note": "The N has 2 O at 1.44 to 1.45 Å, 1 Hf at 2.13 Å, 1 Zr at 2.24 Å and 1 La at 2.77 Å. The empty site of O is of kind 1 of 4, which has 2 Hf at 2.12 to 2.24 Å and 2 Zr at 2.15 to 2.26 Å in the perfect crystal.", "r²SCAN": 6.19, "HSE06": 6.3, "PBEsol": 5.94}, {"member": "La_Hf–N_O(0)", "note": "The N has 1 O at 1.52 Å, 1 Hf at 2.14 Å, 2 Zr at 2.14 to 2.40 Å and 1 La at 2.50 Å. The site of O that holds N is of kind 1 of 4, which has 2 Hf at 2.12 to 2.24 Å and 2 Zr at 2.15 to 2.26 Å in the perfect crystal.", "r²SCAN": 3.01, "HSE06": 3.08, "PBEsol": 2.88}, {"member": "La_Zr–N_O(+2)", "note": "The N has 2 O at 1.47 to 1.48 Å, 2 Hf at 2.12 to 2.28 Å and 1 La at 3.20 Å. The empty site of O is of kind 3 of 4, which has 2 Hf at 2.04 to 2.13 Å and 1 Zr at 2.17 Å in the perfect crystal.", "r²SCAN": 6.25, "HSE06": 6.37, "PBEsol": 5.95}, {"member": "La_Zr–N_O(0)", "note": "The N has 1 O at 1.54 Å, 2 Zr at 2.12 to 2.82 Å, 1 Hf at 2.14 Å and 1 La at 2.44 Å. The site of O that holds N is of kind 4 of 4, which has 2 Zr at 2.04 to 2.16 Å and 1 Hf at 2.13 Å in the perfect crystal.", "r²SCAN": 2.73, "HSE06": 2.81, "PBEsol": 2.59}, {"member": "Mg_Hf–N_O(-1)", "note": "The N has 1 O at 1.52 Å, 1 Hf at 2.11 Å, 2 Zr at 2.19 to 2.69 Å and 1 Mg at 2.27 Å. The site of O that holds N is of kind 3 of 4, which has 2 Hf at 2.04 to 2.14 Å and 1 Zr at 2.17 Å in the perfect crystal.", "r²SCAN": 1.98, "HSE06": 1.96, "PBEsol": 1.88}, {"member": "N_O(+1)", "note": "The N has 1 O at 1.54 Å, 2 Hf at 2.15 to 2.20 Å and 2 Zr at 2.29 to 2.91 Å. The site of O that holds N is of kind 3 of 4, which has 2 Hf at 2.04 to 2.13 Å and 1 Zr at 2.17 Å in the perfect crystal.", "r²SCAN": 2.69, "HSE06": 2.75, "PBEsol": 2.54}, {"member": "N_O(+3)", "note": "The N has 2 O at 1.45 to 1.46 Å, 1 Zr at 2.18 Å and 2 Hf at 2.19 to 2.78 Å. The empty site of O is of kind 4 of 4, which has 2 Zr at 2.04 to 2.16 Å and 1 Hf at 2.13 Å in the perfect crystal.", "r²SCAN": 6.29, "HSE06": 6.4, "PBEsol": 5.99}, {"member": "N_O–Sc_Hf(+2)", "note": "The N has 2 O at 1.47 Å, 1 Sc at 2.09 Å and 1 Hf at 2.26 Å. The empty site of O is of kind 3 of 4, which has 2 Hf at 2.04 to 2.13 Å and 1 Zr at 2.17 Å in the perfect crystal.", "r²SCAN": 5.74, "HSE06": 5.82, "PBEsol": 5.48}, {"member": "N_O–Sc_Hf(0)", "note": "The N has 1 O at 1.52 Å, 1 Hf at 2.13 Å, 1 Sc at 2.21 Å and 2 Zr at 2.25 to 2.84 Å. The site of O that holds N is of kind 3 of 4, which has 2 Hf at 2.04 to 2.13 Å and 1 Zr at 2.17 Å in the perfect crystal.", "r²SCAN": 2.33, "HSE06": 2.34, "PBEsol": 2.21}, {"member": "N_O–Si_Hf(+3)", "note": "The N has 2 O at 1.46 to 1.47 Å and 1 Si at 1.81 Å. The empty site of O is of kind 3 of 4, which has 2 Hf at 2.04 to 2.13 Å and 1 Zr at 2.17 Å in the perfect crystal.", "r²SCAN": 6.28, "HSE06": 6.37, "PBEsol": 5.95}, {"member": "N_O–Si_Hf(-1)", "note": "The N has 1 Si at 1.67 Å, 2 Zr at 2.21 to 2.27 Å and 1 Hf at 2.23 Å. The site of O that holds N is of kind 1 of 4, which has 2 Hf at 2.12 to 2.24 Å and 2 Zr at 2.15 to 2.26 Å in the perfect crystal.", "r²SCAN": 0.78, "HSE06": 0.8, "PBEsol": 0.72}, {"member": "N_O–Sr_Hf(+1)", "note": "The N has 2 O at 1.46 to 1.47 Å, 1 Zr at 2.20 Å, 1 Sr at 2.41 Å and 1 Hf at 2.54 Å. The empty site of O is of kind 3 of 4, which has 2 Hf at 2.04 to 2.13 Å and 1 Zr at 2.17 Å in the perfect crystal.", "r²SCAN": 5.75, "HSE06": 5.88, "PBEsol": 5.46}, {"member": "N_O–Sr_Hf(-1)", "note": "The N has 1 O at 1.53 Å, 1 Hf at 2.12 Å, 2 Zr at 2.12 to 2.37 Å and 1 Sr at 2.53 Å. The site of O that holds N is of kind 1 of 4, which has 2 Hf at 2.12 to 2.24 Å and 2 Zr at 2.15 to 2.26 Å in the perfect crystal.", "r²SCAN": 2.79, "HSE06": 2.85, "PBEsol": 2.66}, {"member": "N_O–Ta_Hf(+2)", "note": "The N has 1 O at 1.55 Å, 1 Ta at 2.13 Å, 1 Hf at 2.18 Å and 1 Zr at 2.33 Å. The site of O that holds N is of kind 3 of 4, which has 2 Hf at 2.04 to 2.13 Å and 1 Zr at 2.17 Å in the perfect crystal.", "r²SCAN": 3.16, "HSE06": 3.26, "PBEsol": 2.98}, {"member": "N_O–Ta_Hf(-2)", "note": "The N has 1 Ta at 1.98 Å, 2 Zr at 2.15 to 2.21 Å and 1 Hf at 2.21 Å. The site of O that holds N is of kind 2 of 4, which has 2 Hf at 2.13 to 2.25 Å and 2 Zr at 2.13 to 2.26 Å in the perfect crystal.", "r²SCAN": 0.3, "HSE06": 0.26, "PBEsol": 0.32}, {"member": "N_O–Ta_Hf(0)", "note": "The N has 1 Ta at 1.97 Å, 2 Zr at 2.12 to 2.23 Å, 1 Hf at 2.25 Å and 2 O at 2.50 to 2.51 Å. The site of O that holds N is of kind 2 of 4, which has 2 Hf at 2.13 to 2.25 Å and 2 Zr at 2.13 to 2.26 Å in the perfect crystal.", "r²SCAN": 0.55, "HSE06": 0.58, "PBEsol": 0.52}, {"member": "N_O–Ti_Hf(+1)", "note": "The N has 1 O at 1.51 Å, 1 Ti at 2.09 Å, 1 Hf at 2.18 Å and 1 Zr at 2.32 Å. The site of O that holds N is of kind 3 of 4, which has 2 Hf at 2.04 to 2.14 Å and 1 Zr at 2.17 Å in the perfect crystal.", "r²SCAN": 2.75, "HSE06": 2.81, "PBEsol": 2.61}, {"member": "N_O–Ti_Hf(+3)", "note": "The N has 2 O at 1.45 Å, 1 Ti at 1.98 Å and 1 Hf at 2.35 Å. The empty site of O is of kind 3 of 4, which has 2 Hf at 2.04 to 2.13 Å and 1 Zr at 2.17 Å in the perfect crystal.", "r²SCAN": 6.43, "HSE06": 6.55, "PBEsol": 6.13}, {"member": "N_O–Ti_Hf(-1)", "note": "The N has 1 Ti at 1.90 Å, 2 Zr at 2.15 to 2.26 Å and 1 Hf at 2.23 Å. The site of O that holds N is of kind 1 of 4, which has 2 Hf at 2.12 to 2.24 Å and 2 Zr at 2.15 to 2.26 Å in the perfect crystal.", "r²SCAN": 0.28, "HSE06": 0.31, "PBEsol": 0.27}, {"member": "N_O–W_Hf(+1)", "note": "The N has 1 W at 1.76 Å, 1 Hf at 2.30 Å and 1 Zr at 2.34 Å. The site of O that holds N is of kind 3 of 4, which has 2 Hf at 2.04 to 2.13 Å and 1 Zr at 2.17 Å in the perfect crystal.", "r²SCAN": 1.68, "HSE06": 1.79, "PBEsol": 1.53}, {"member": "N_O–W_Hf(+3)", "note": "The N has 1 O at 1.47 Å, 1 W at 1.86 Å and 1 Zr at 2.31 Å. The site of O that holds N is of kind 3 of 4, which has 2 Hf at 2.04 to 2.13 Å and 1 Zr at 2.17 Å in the perfect crystal.", "r²SCAN": 4.08, "HSE06": 4.2, "PBEsol": 3.85}, {"member": "N_O–Y_Hf(+2)", "note": "The N has 2 O at 1.46 to 1.48 Å and 2 Zr at 2.12 to 2.28 Å. The empty site of O is of kind 4 of 4, which has 2 Zr at 2.04 to 2.16 Å and 1 Hf at 2.13 Å in the perfect crystal.", "r²SCAN": 6.23, "HSE06": 6.34, "PBEsol": 5.93}, {"member": "N_O–Y_Hf(0)", "note": "The N has 1 O at 1.54 Å, 2 Zr at 2.14 to 2.15 Å, 1 Y at 2.40 Å and 1 Hf at 2.84 Å. The site of O that holds N is of kind 4 of 4, which has 2 Zr at 2.04 to 2.16 Å and 1 Hf at 2.13 Å in the perfect crystal.", "r²SCAN": 2.42, "HSE06": 2.46, "PBEsol": 2.28}, {"member": "N_O–Y_Zr(+2)", "note": "The N has 2 O at 1.47 to 1.48 Å and 2 Hf at 2.11 to 2.27 Å. The empty site of O is of kind 3 of 4, which has 2 Hf at 2.04 to 2.13 Å and 1 Zr at 2.17 Å in the perfect crystal.", "r²SCAN": 6.21, "HSE06": 6.33, "PBEsol": 5.91}, {"member": "N_O–Y_Zr(0)", "note": "The N has 1 O at 1.55 Å, 2 Hf at 2.13 to 2.14 Å, 1 Y at 2.41 Å and 1 Zr at 2.83 Å. The site of O that holds N is of kind 3 of 4, which has 2 Hf at 2.04 to 2.13 Å and 1 Zr at 2.17 Å in the perfect crystal.", "r²SCAN": 2.38, "HSE06": 2.42, "PBEsol": 2.24}, {"member": "N_O–v_O(+1)", "note": "The N has 2 Hf at 2.06 to 2.26 Å, 2 Zr at 2.13 to 2.23 Å and 3 O at 2.59 to 2.67 Å. The empty site of O is of kind 3 of 4, which has 2 Hf at 2.04 to 2.13 Å and 1 Zr at 2.17 Å in the perfect crystal. The site of O that holds N is of kind 2 of 4, which has 2 Hf at 2.13 to 2.25 Å and 2 Zr at 2.13 to 2.26 Å in the perfect crystal.", "r²SCAN": 0.69, "HSE06": 0.72, "PBEsol": 0.64}, {"member": "N_O–v_O(+3)", "note": "The N has 1 O at 1.51 Å, 2 Hf at 2.17 to 2.34 Å and 1 Zr at 2.19 Å. The empty site of O is of kind 3 of 4, which has 2 Hf at 2.04 to 2.14 Å and 1 Zr at 2.17 Å in the perfect crystal. The empty site of O is of kind 4 of 4, which has 2 Zr at 2.03 to 2.16 Å and 1 Hf at 2.13 Å in the perfect crystal.", "r²SCAN": 3.46, "HSE06": 3.54, "PBEsol": 3.27}, {"member": "N_O–v_O(-1)", "note": "The N has 2 Hf at 2.08 to 2.13 Å, 2 Zr at 2.11 to 2.23 Å and 3 O at 2.59 to 2.70 Å. The empty site of O is of kind 1 of 4, which has 2 Hf at 2.12 to 2.24 Å and 2 Zr at 2.15 to 2.26 Å in the perfect crystal. The site of O that holds N is of kind 2 of 4, which has 2 Hf at 2.13 to 2.25 Å and 2 Zr at 2.13 to 2.26 Å in the perfect crystal.", "r²SCAN": 0.1, "HSE06": 0.1, "PBEsol": 0.1}, {"member": "N_i(+1)", "note": "The N has 2 O at 1.41 to 1.51 Å, 1 Zr at 2.10 Å and 1 Hf at 2.17 Å.", "r²SCAN": 5.65, "HSE06": 5.78, "PBEsol": 5.38}, {"member": "N_i(+3)", "note": "The N has 3 O at 1.43 Å, 2 Hf at 2.26 to 2.38 Å and 1 Zr at 2.93 Å.", "r²SCAN": 9.56, "HSE06": 9.77, "PBEsol": 9.17}, {"member": "N_i(-1)", "note": "The N has 1 O at 1.48 Å, 2 Zr at 2.09 to 2.19 Å and 1 Hf at 2.15 Å. The site of O that holds N is of kind 4 of 4, which has 2 Zr at 2.04 to 2.16 Å and 1 Hf at 2.13 Å in the perfect crystal.", "r²SCAN": 2.26, "HSE06": 2.29, "PBEsol": 2.16}, {"member": "N_i(-3)", "note": "The N has 2 Hf at 2.07 to 2.14 Å, 2 Zr at 2.10 to 2.24 Å and 4 O at 2.32 to 2.53 Å. The site of O that holds N is of kind 4 of 4, which has 2 Zr at 2.04 to 2.16 Å and 1 Hf at 2.13 Å in the perfect crystal. In the search for starts, the same atoms had a lower state as another defect, so this one is metastable.", "r²SCAN": -0.6, "HSE06": -0.6, "PBEsol": -0.56}], "agreement": {"margin": 0.1, "all methods": {"on_each_member's_sign": {"agree": 37, "disagree": 0, "too_close_to_tell": 3}, "on_each_pair's_order": {"agree": 734, "disagree": 0, "too_close_to_tell": 46}}, "HSE06 against r²SCAN": {"on_each_member's_sign": {"agree": 37, "disagree": 0, "too_close_to_tell": 3}, "on_each_pair's_order": {"agree": 737, "disagree": 0, "too_close_to_tell": 43}, "mean_difference": 0.062, "mean_absolute_difference_as_percent_of_the_mean_size": 2.1, "mean_absolute_difference_in_changes_between_members_as_percent_of_their_mean_size": 2.2}, "PBEsol against r²SCAN": {"on_each_member's_sign": {"agree": 37, "disagree": 0, "too_close_to_tell": 3}, "on_each_pair's_order": {"agree": 737, "disagree": 0, "too_close_to_tell": 43}, "mean_difference": -0.156, "mean_absolute_difference_as_percent_of_the_mean_size": 5.0, "mean_absolute_difference_in_changes_between_members_as_percent_of_their_mean_size": 4.7}}}]}